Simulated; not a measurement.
{"formula": "Sr13Y6F43", "space_group": "R3", "property": "Bader charges", "method": {"name": "r²SCAN, with Bader's analysis of the density", "program": "our DFT code", "known_error": "In our tests on over 100 crystals, our DFT code's and VASP's mean charges of an element differed by 0.01 e in the median, and by about 0.3 e at most, in perchlorates, where our DFT code's match a calculation with all the electrons."}, "notes": ["Sites are numbered by element in the order of the structure's list, and are given only where an element's atoms differ by 0.05 e or more.", "A Bader charge is not an oxidation state: in a salt it's usually smaller, and in an alloy it also counts how the atoms share the space.", "Our own script averages the atoms' charges, and gives any maximum of the density on a bond between two like atoms of a non-metal or metalloid to those atoms.", "The remaining notes are on the crystal's structure and ground state.", "r²SCAN can choose the wrong magnetic order, or give one to a crystal that really has none."], "caution": "The crystal's structure or ground state is in some doubt; see the notes after the results.", "structure": {"cell": {"a": 17.498, "c": 9.975}, "sites": [["Sr", "3a", 0, 0, 0], ["Sr", "9b", 0.0323, 0.765, 0.3233], ["Sr", "9b", 0.0691, 0.5059, 0.6485], ["Sr", "9b", 0.0983, 0.399, 0.3056], ["Sr", "9b", 0.1728, 0.7694, 0.6467], ["Y", "9b", 0.0162, 0.8738, 0.6584], ["Y", "9b", 0.1398, 0.0158, 0.3057], ["F", "3a", 0, 0, 0.3846], ["F", "9b", 0.0139, 0.9017, 0.218], ["F", "9b", 0.0179, 0.8791, 0.8925], ["F", "9b", 0.0297, 0.7535, 0.5759], ["F", "9b", 0.0379, 0.7546, 0.0683], ["F", "9b", 0.0707, 0.5014, 0.8965], ["F", "9b", 0.0708, 0.518, 0.3991], ["F", "9b", 0.0798, 0.1859, 0.4763], ["F", "9b", 0.087, 0.3828, 0.5592], ["F", "9b", 0.0893, 0.3925, 0.0521], ["F", "9b", 0.1158, 0.014, 0.7244], ["F", "9b", 0.1454, 0.0185, 0.0711], ["F", "9b", 0.1674, 0.7646, 0.3997], ["F", "9b", 0.1854, 0.7793, 0.8976], ["F", "9b", 0.1855, 0.1089, 0.4806]], "relaxed_in": "r²SCAN", "starting_structure": "a guess, made by putting other elements into another crystal's structure, and relaxing or resizing it with learned potentials"}, "values": {"mean_charges_e": {"Sr": 1.73, "Y": 2.32, "F": -0.85}, "charges_of_unlike_sites_e": {"Y1": 2.23, "Y2": 2.41}, "mean_basin_volumes_Å3": {"Sr": 16.0, "Y": 12.6, "F": 13.9}}, "ground_state": {"method": "r²SCAN", "program": "our DFT code", "energy_above_hull_meV_per_atom": 14, "magnetic_order": "ferromagnetic", "kind_of_order_is_decided_in_this_method": false}, "notes_on_the_results": {"notes": ["The remaining notes are on the crystal's structure and ground state.", "The crystal's relaxation moved far from the starting structure.", "The magnetic order is undecided, since no order with opposed spins was tried.", "Where a spin is spread over several atoms, as here, the gap in r²SCAN was typically about half of HSE06's in our tests."]}, "run_times": {"this_property": ["Our DFT code, r²SCAN single point with Bader charges (62 atoms, 54 k-points, spin-polarised): 3.0 min on 16 vCPUs (AMD EPYC)."]}}